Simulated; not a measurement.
{"formula": "SrMg3(P2O7)2", "space_group": "P2_1/c", "property": "effective masses", "method": {"name": "r²SCAN without spin–orbit coupling or phonons, as the bare bands' conductivity masses, averaged over each edge's carriers at 300 K", "program": "The DFT code and BoltzTraP2 26.3.1", "known_error": "We have no test on bands as narrow as its holes', whose masses depend strongly on the functional, and whose real carriers often hop as small polarons, while in our tests the electrons' masses of 12 semiconductors were 8% off HSE06's."}, "notes": ["A carrier's mass is the harmonic mean over directions.", "The distance to the next band is the least at one k-point, among the states within 0.1 eV of the edge.", "A density-of-states mass gives the effective density of states at 300 K, and can lie under the conductivity mass where a band isn't parabolic.", "The remaining notes are on the crystal's structure and ground state.", "The gap in r²SCAN is typically 20 to 30% too narrow, by our tests."], "values": {"electron_mass_mₑ": 0.5, "electron_masses_by_direction_mₑ": {"at 12° from [101]": 0.51, "across that direction": 0.49}, "electron_density_of_states_mass_mₑ": 0.49, "effective_density_of_conduction_states_at_300_K_per_cm3": 8.6e+18, "conduction_bottom_at": "Γ", "distance_to_the_next_conduction_band_eV": 1.56, "hole_mass_mₑ": 10, "hole_masses_by_direction_mₑ": {"at 2° from the normal to the ab plane": 7.0, "along b": 10, "at 2° from a": 17}, "hole_density_of_states_mass_mₑ": 8.5, "effective_density_of_valence_states_at_300_K_per_cm3": 6.3e+20, "valence_top_at": "Γ", "distance_to_the_next_valence_band_eV": 0.0}, "structure": {"cell": {"a": 7.48, "b": 7.68, "c": 9.501, "beta": 112.17}, "sites": [["Sr", "2a", 0, 0, 0], ["Mg", "2b", 0.5, 0, 0], ["Mg", "4e", 0.3157, 0.124, 0.4719], ["P", "4e", 0.1046, 0.0586, 0.7015], ["P", "4e", 0.3873, 0.7048, 0.194], ["O", "4e", 0.0981, 0.5203, 0.8074], ["O", "4e", 0.1271, 0.1794, 0.5841], ["O", "4e", 0.1799, 0.6302, 0.1771], ["O", "4e", 0.2337, 0.1174, 0.8641], ["O", "4e", 0.3442, 0.6231, 0.6111], ["O", "4e", 0.4712, 0.5771, 0.1129], ["O", "4e", 0.4964, 0.711, 0.3648]], "relaxed_in": "r²SCAN", "starting_structure": "a guess, made by putting other elements into another crystal's structure, and relaxing or resizing it with learned potentials"}, "ground_state": {"method": "r²SCAN", "program": "dft", "energy_above_hull_meV_per_atom": 0, "magnetic_order": "none"}, "run_times": {"this_property": ["r²SCAN single point with band energies, 5 runs (44 atoms, 3×3×3 k-mesh): from 19 s (bands at 39 k-points) to 82 s (bands at 231 k-points) on 16 vCPUs (AMD EPYC), summing to 4.6 min.", "BoltzTraP2, band interpolation and Boltzmann transport (44 atoms, 9 bands, 403 irreducible k-points): 6 s on 4 vCPUs (AMD EPYC).", "Together these used 74 vCPU-minutes."]}}